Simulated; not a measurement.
{"reaction": "Pt(CH3)3Cp + CH3 → Pt(CH2)(CH3)2Cp + CH4", "what": "Abstraction in the gas: CH3 takes H from C.", "abbreviations": {"Cp": "cyclopentadienyl, C5H5"}, "about": "One reaction of two uncharged molecules in the gas. The first is a precursor for atomic layer or chemical vapour deposition, a fragment of one or the product of its earlier exchanges, and the other a co-reactant, etchant, by-product or radical that it may meet. Such reactions run where doses overlap, and are only analogues of those on a surface. The reaction was listed by rule, so the same pair may react faster in another way, and its molecules may never have been made. Each is taken as a monomer, though some, such as BH3 and many of Al's, dimerise. Formulas show which atoms are joined, and no multiple bonds.", "method": {"program": "PySCF 2.15.1, in Gaussian basis sets with density fitting. Elements beyond Kr have scalar-relativistic core potentials, and lighter ones no relativity.", "search": "The learned potential OrbMol-v2 searched each molecule's shapes, conformers and spins. It sought the path from random guesses with the bonds half made, and by drawing the free molecules together, and followed each saddle down on both sides. Isomers of one complex are taken to interconvert freely.", "structures": "The lowest few forms of each molecule and the lowest path's saddles were relaxed in ωB97X-D3(BJ), in def2-TZVP with def2-SVP on C and H. So were that path's intermediates, and the reactants' complex and the deepest one where the potential binds them by over 34 kJ/mol, in one whole spin. That functional also gave the harmonic vibrations (by finite differences), the dipoles, the Mayer bond orders and the Hirshfeld charges, whose free atoms are spherical, spin-restricted Hartree–Fock ones.", "energies": "Single points on those structures in def2-TZVPD, with no counterpoise correction. ωB97M-V is the main method, and each molecule has the spin that is lowest in it. Open shells are unrestricted, and so is a singlet saddle, pair's complex or molecule with a partly filled d shell, where ωB97X-D3(BJ) finds that lower. Those states were tested for stability only in that functional, from which the others start. The d⁰ molecules of Cr, Ru and Os were tested too, unless a doubt says otherwise, but are taken as open shells only where all four functionals prefer that by 8 kJ/mol or more, since exact exchange favours it. Other singlet molecules are restricted and untested. r²SCAN has no exact exchange, and usually puts barriers too low. Spin–orbit coupling is left out, but for the levels of free O, OH and halogen atoms, which are from separate first-order PBE0 runs in our DFT code.", "thermal_terms": "Ideal gases at 1 bar, of rigid rotors with unscaled harmonic vibrations, each in one conformer. The entropy of modes under about 100 cm⁻¹ is damped by Grimme's formula. All the methods share these terms.", "rates": "Transition-state theory from the free reactants over each saddle, with Eckart's tunnelling. That is in series with their meeting, as hard spheres 5 Å across, and with the products' parting, by detailed balance with such a meeting (or for a single product, with its falling apart at kT/h). They're forward rates, in the limit of high pressure, with any complex in a steady state. An error of 10 kJ/mol changes one eightfold at 300 °C. The shared entropies' error can be tenfold too, and isn't in the spread."}, "known_errors": ["Against measurements on small molecules, ωB97M-V missed three of our five marks. Its reaction enthalpies are off by 7 kJ/mol on average (8%) in 27 cases with no transition metal, which passed, and by 20 (24%) in 14 with one, which missed. Its 16 rates of abstraction are off threefold on average, which passed. Its 12 other rates are off twentyfold, and their changes between like cases by 106%, which missed. The worst are its only two of transition metals: Ti(NMe2)4 with NH3 is ten million times too slow, for no known reason, and Fe(CO)4 with H2, which changes spin, 20,000 times too fast. Its 20 activation energies are off by 7 kJ/mol (42%), which missed. In that order CCSD(T), which lacks that Ti case, is off by 6%, 16%, elevenfold, eightfold and 21%. Four more cases have no calculated rate. Nearly all the rates are of silanes and germanes, and none is of Mo, W, Ru, Rh or Ir, nor of an exchange between centres, a silylation, an addition to an oxo or a transfer of O.", "In 47 random cases with a rate, most of them small, a separate search from other random starts gave one over ten times higher in 1 (2%), by 300,000 times, and over ten times lower in 2.", "DFT refines only the potential's lowest saddle for a stage, unless that fails. "], "molecules": {"Pt(CH3)3Cp": {"spin": "singlet", "reacting_bonds": ["C–H 1.10 Å, order 0.94"], "charges_e": ["Pt +0.49", "C -0.22"], "dipole_D": 1.34, "symmetry_number": 1}, "CH3": {"spin": "doublet", "dipole_D": 0.0, "symmetry_number": 6}, "Pt(CH2)(CH3)2Cp": {"spin": "doublet", "charges_e": ["Pt +0.50"], "dipole_D": 1.63, "symmetry_number": 1}, "CH4": {"spin": "singlet", "reacting_bonds": ["C–H 1.10 Å, order 1.00"], "dipole_D": 0.0, "symmetry_number": 12}}, "reaction_enthalpy_at_298_K_kJ_mol": {"ωB97M-V": -21.0, "PW6B95-D3(BJ)": -25.3, "PBE0-D3(BJ)": -23.6, "r²SCAN-D4": -24.5, "range": "4.3 kJ/mol, 18% of their mean size", "signs": "agree"}, "of_which_zero_point_kJ_mol": 2.9, "reaction_entropy_at_298_K_J_mol_K": -1.9, "ωB97M-V_reaction_free_energy_at_1_bar_kJ_mol": {"100 °C": -20.4, "200 °C": -20.5, "300 °C": -20.6, "400 °C": -20.6}, "paths": [{"whole_spin": "doublet", "tries": 224, "path": "The lowest found. A lower one may exist.", "stages": [{"saddle_between": "the reactants' complex and the products' complex, by descents on the potential, whose saddle is like this one", "imaginary_mode_cm-1": "1799i", "enthalpy_over_the_free_reactants_at_298_K_kJ_mol": {"ωB97M-V": 46.0, "PW6B95-D3(BJ)": 35.5, "PBE0-D3(BJ)": 30.5, "r²SCAN-D4": 30.6, "range": "15.5 kJ/mol, 43% of their mean size", "signs": "agree"}, "of_which_zero_point_kJ_mol": -2.5, "entropy_at_298_K_J_mol_K": -138.8, "parting": ["C–H 1.31 Å, order 0.56"], "forming": ["C–H 1.39 Å, order 0.50"], "charge_on_the_first_reactants_atoms_e": 0.04, "spin_on_them": 0.49, "structure_Å": "Pt 0.00 0.00 0.00; C 0.71 1.09 1.59; H 1.73 1.44 1.42; H 0.69 0.46 2.49; H 0.06 1.96 1.74; C 0.96 1.34 -1.17; H 1.91 1.73 -0.78; H 1.07 0.99 -2.21; H 0.18 2.39 -1.24; C 1.79 -0.99 0.10; H 1.80 -1.63 1.00; H 2.65 -0.31 0.15; H 1.90 -1.63 -0.79; C -1.47 -1.78 0.28; H -1.16 -2.71 0.76; C -2.03 -0.66 0.94; H -2.21 -0.56 2.01; C -2.29 0.35 -0.05; H -2.74 1.33 0.13; C -1.91 -0.18 -1.32; H -1.97 0.35 -2.27; C -1.39 -1.49 -1.12; H -1.03 -2.16 -1.90; C -0.66 3.49 -1.30; H -0.90 3.70 -0.25; H -0.09 4.29 -1.79; H -1.53 3.16 -1.89"}], "lowest_complexes_found": [{"what": "the reactants' complex", "enthalpy_over_the_free_reactants_at_298_K_kJ_mol": {"ωB97M-V": -3.1, "PW6B95-D3(BJ)": -3.9, "PBE0-D3(BJ)": -3.4, "r²SCAN-D4": -1.8, "range": "2.1 kJ/mol, of values near zero", "signs": "too near zero to tell"}, "entropy_at_298_K_J_mol_K": -96.7, "parting": ["C–H 1.10 Å, order 0.95"], "forming": ["C–H 3.07 Å, order 0.00"], "charge_on_the_first_reactants_atoms_e": -0.01, "spin_on_them": 0.02}]}], "rates": {"°C": [100, 200, 300, 400], "log10_rate_constant_cm3_per_molecule_and_s": {"ωB97M-V": [-19.1, -18.1, -17.3, -16.7], "PW6B95-D3(BJ)": [-17.7, -16.9, -16.3, -15.9], "PBE0-D3(BJ)": [-17.0, -16.4, -15.9, -15.5], "r²SCAN-D4": [-17.1, -16.4, -15.9, -15.5], "range": [2.1, 1.7, 1.4, 1.2]}, "ωB97M-V_log10_chance_per_collision": [-9.9, -8.9, -8.2, -7.6], "ωB97M-V_limited_at_300_°C_by": "a saddle", "ωB97M-V_tunnelling_factor_at_the_highest_saddle": [12.0, 4.2, 2.6, 2.0]}, "run_times": ["search over shapes, conformers and spins, with the learned potential OrbMol-v2, 4 runs (4 to 23 atoms): 9 to 211 s each on 4 vCPUs (AMD EPYC, Intel Xeon).", "ωB97X-D3(BJ) relaxations and vibrations, and single points in four functionals, in PySCF, 2 runs (22 to 23 atoms): 1,538 to 5,127 s each on 8 vCPUs (AMD EPYC).", "ωB97X-D3(BJ) relaxations and vibrations, and single points in four functionals, in PySCF, 2 runs (4 to 5 atoms): 15 to 17 s each on 4 vCPUs (AMD EPYC).", "search for a reaction's path, with the learned potential OrbMol-v2, 2 runs (27 atoms): 979 to 1,102 s each on 16 vCPUs (AMD EPYC).", "ωB97X-D3(BJ) saddle search and vibrations, and single points in four functionals, in PySCF (27 atoms): 3,739 s on 8 vCPUs (AMD EPYC).", "ωB97X-D3(BJ) relaxation of a complex, its vibrations, and single points in four functionals, in PySCF (27 atoms): 4,730 s on 8 vCPUs (AMD EPYC)."]}